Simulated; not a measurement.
{"series": "Local modes of Na_In in bixbyite In₂O₃, by charge", "what_changes": "the charge", "about": "These values are gathered from the members' own records, and the series may have further members that aren't given here. A pair of members is compared in the methods that have both. The methods disagree on it if two put it in opposite orders, each by more than any stated margin, and it's otherwise too close to tell if one is within that margin. Signs are counted likewise. A percentage is null where the mean size is within the margin. Agreement between methods doesn't show that they're right.", "quantities": [{"quantity": "the harmonic wavenumber of the highest local vibrational mode of the defect's light atoms and their neighbours, in cm⁻¹", "methods_and_checks": ["Plane-wave PAW DFT in VASP, by finite displacements, in cells of 64 to 224 sites. Each method relaxes the defect itself, on one fixed lattice. A mode counts as local only outside the host's phonon bands, so a defect with none may still vibrate faster than one whose mode lies in a gap between them. Another method's value is for the mode that is highest in r²SCAN, though it may not be that method's own highest. It's r²SCAN's value times their ratio, which may be from a smaller cell or fewer k-points. A small v is a vacancy. For modes of heavier atoms, r²SCAN passed a check against 45 measured lines in semiconductors, with none in an oxide. It found no mode for one. Its harmonic values of the rest were 2.0% off on average and 9% at worst, and its changes between defects in one host were 8% off, with the right sign in 269 of the 270 that were over 3%. HSE06 was about 2% off, and PBEsol and RPBE 3 to 4% too low."], "members": [{"member": "-2", "note": "In r²SCAN it lies in the gap between the host's phonon bands, from 259 to 290 cm⁻¹, but so near them that the longest longitudinal optical waves, which the cell lacks, may reach it. The light atom with the largest share is Na (50%), which is nearest to O at 2.33 Å and O at 2.33 Å.", "r²SCAN": 273.0, "HSE06": 263.0, "PBEsol": 262.0, "RPBE": 286.0}, {"member": "0", "note": "In r²SCAN it lies 28% above the host's phonon bands. The light atom with the largest share is O (50%), which is nearest to O at 1.51 Å and Na at 2.21 Å.", "r²SCAN": 807.0, "HSE06": 901.0, "PBEsol": 808.0, "RPBE": 778.0}], "agreement": {"margin": 10.0, "all methods": {"on_each_member's_sign": {"agree": 2, "disagree": 0}, "on_each_pair's_order": {"agree": 1, "disagree": 0}}, "HSE06 against r²SCAN": {"on_each_member's_sign": {"agree": 2, "disagree": 0}, "on_each_pair's_order": {"agree": 1, "disagree": 0}, "mean_difference": 42.0, "mean_absolute_difference_as_percent_of_the_mean_size": 9.6, "mean_absolute_difference_in_changes_between_members_as_percent_of_their_mean_size": 19.5}, "PBEsol against r²SCAN": {"on_each_member's_sign": {"agree": 2, "disagree": 0}, "on_each_pair's_order": {"agree": 1, "disagree": 0}, "mean_difference": -5.0, "mean_absolute_difference_as_percent_of_the_mean_size": 1.1, "mean_absolute_difference_in_changes_between_members_as_percent_of_their_mean_size": 2.2}, "RPBE against r²SCAN": {"on_each_member's_sign": {"agree": 2, "disagree": 0}, "on_each_pair's_order": {"agree": 1, "disagree": 0}, "mean_difference": -8.0, "mean_absolute_difference_as_percent_of_the_mean_size": 3.9, "mean_absolute_difference_in_changes_between_members_as_percent_of_their_mean_size": 7.9}}}]}